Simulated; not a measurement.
{"formula": "Mg2AlO2(BO3)", "space_group": "Pbam", "property": "effective masses", "method": {"name": "r²SCAN without spin–orbit coupling or phonons, as the bare bands' conductivity masses, averaged over each edge's carriers at 300 K", "program": "The DFT code and BoltzTraP2 26.3.1", "known_error": "In our tests against HSE06 with spin–orbit coupling, r²SCAN's mean masses were 8% off for the electrons of 12 semiconductors and 13% off for the holes of nine, which were mostly too light."}, "notes": ["A carrier's mass is the harmonic mean over directions.", "The distance to the next band is the least at one k-point, among the states within 0.1 eV of the edge.", "Coordinates of k are in the reciprocal axes of the conventional cell.", "The remaining notes are on the crystal's structure and ground state.", "The gap in r²SCAN is typically 20 to 30% too narrow, by our tests."], "values": {"electron_mass_mₑ": 0.43, "electron_masses_by_direction_mₑ": {"along c": 0.37, "along b": 0.47, "along a": 0.49}, "electron_density_of_states_mass_mₑ": 0.43, "effective_density_of_conduction_states_at_300_K_per_cm3": 7.1e+18, "conduction_bottom_at": "Γ", "distance_to_the_next_conduction_band_eV": 0.99, "hole_mass_mₑ": 1.8, "hole_masses_by_direction_mₑ": {"along b": 0.83, "along a": 4.1, "along c": 4.9}, "hole_density_of_states_mass_mₑ": 3.5, "effective_density_of_valence_states_at_300_K_per_cm3": 1.6e+20, "valence_top_at": "near k = (0, 0, 0.11)", "distance_to_the_next_valence_band_eV": 0.03}, "structure": {"cell": {"a": 9.192, "b": 12.071, "c": 2.899}, "sites": [["Mg", "2a", 0, 0, 0], ["Mg", "2d", 0, 0.5, 0.5], ["Mg", "4g", 0.0014, 0.2794, 0], ["Al", "4h", 0.2392, 0.8857, 0.5], ["B", "4h", 0.2316, 0.14, 0.5], ["O", "4g", 0.1149, 0.8573, 0], ["O", "4g", 0.1261, 0.4232, 0], ["O", "4h", 0.12, 0.6418, 0.5], ["O", "4h", 0.1545, 0.0412, 0.5], ["O", "4h", 0.1574, 0.24, 0.5]], "relaxed_in": "r²SCAN", "starting_structure": "a guess, made by putting other elements into another crystal's structure, and relaxing or resizing it with learned potentials"}, "ground_state": {"method": "r²SCAN", "program": "dft", "energy_above_hull_meV_per_atom": 3, "magnetic_order": "none"}, "run_times": {"this_property": ["r²SCAN single point with band energies, 6 runs (36 atoms, 32 k-points): from 10 s (bands at 18 k-points) to 56 s (bands at 320 k-points) on 16 vCPUs (AMD EPYC), summing to 2.7 min.", "r²SCAN single point with band energies (36 atoms, 32 k-points, bands at 1 k-point): 14 s on 4 vCPUs (AMD EPYC).", "BoltzTraP2, band interpolation and Boltzmann transport (36 atoms, 12 bands, 442 irreducible k-points): 21 s on 4 vCPUs (AMD EPYC).", "Together these used 46 vCPU-minutes."]}}